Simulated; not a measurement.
{"material": "I4/mcm W₅Si₃(101) on P3₁21 AlPO₄(10-10)", "family": "metals on semiconductors and insulators", "design": {"substrate": "AlPO4", "film": "W5Si3", "fit": 1}, "method": "One abrupt interface between two stoichiometric slabs in vacuum, at 0 K, with the film strained to the substrate. Indices are on the axes of each space group's standard setting. Each crystal was relaxed beforehand in r²SCAN+rVV10 in VASP. The learned potential PET-MAD ranked its faces and endings, and with D3 chose the arrangement, and but for magnetic metals and some other magnets set the film's thinning and inner displacements and each slab's far face, which DFT holds as they are. r²SCAN+rVV10 in our DFT code (PAW, 480 eV, dipole correction) relaxed up to 6 Å on each side of the interface, and the same atoms of each slab alone, for up to three pairs of endings. The values are those of the pair with the highest work of separation less the cost of its two cuts, which is the potential's less what the bare slabs gain in DFT. That pair's bare substrate is then looked up in a table, made once beforehand, of the slabs that this library's calculations relaxed for the same cut of that face. The lowest in the same cell and on the same k-mesh is taken, unless one on another mesh, or in a smaller cell that tiles this one, is clearly lower. Any with more paired anions is passed over. The table's slab is run as it stands, in this cell and on this k-mesh, and here it's 0.30 J/m² lower than the search's own. So the work of separation, the substrate's bare levels and the dipole are that slab's. The bare film is the search's own, and may not be its lowest. The field that carries the joined cell's band edges to the interface is still fitted with the search's own slab. Band edges are those of the unstrained bulk crystals in HSE06, plus any spin–orbit shift, lined up by the atoms' potentials in each slab's middle, and followed to the interface along any field there.", "check_against_measurements": {"summary": "The barriers were compared with published measurements on 249 pairs, whatever face was measured and with a pair's two barriers related by its measured gap, and were 0.45 eV off for electrons and 0.53 for holes (root mean square), with the largest misses on wide gaps. Their differences between two substrates under one metal beat predicting none, though for electrons only narrowly without the gaps of over 5 eV, but those between two metals on one substrate didn't: they were 0.44 eV off against 0.38, though 70% of those measured at 0.2 eV or more had the right sign. The works were compared with those of 62 pairs, mostly from liquid drops on ceramics or glass and then raised by 28% (the median by which the solid metals' calculated surface energies exceed their liquids' measured surface tensions), and were 0.76 J/m² too high on average, most of all on nitrides, SiC and diamond, and their differences were worse than predicting none (1.04 against 0.54 J/m²). The dipole is unchecked. Where two metals' barriers were calculated to differ by 0.65 eV or more, the measured difference was typically a third of that, so a ranking of metals is the calculation's, and may not hold in real contacts. The 25 electron barriers that were calculated at 0.6 eV or less, with 1.5 eV or more for holes, were 0.5 eV too low on average. About a fifth of the library was added after this comparison: most of its magnets, ordered alloys and semimetals, every crystal of over 24 atoms, and those with Pr, Nd or a noble gas. Eleven electron barriers with those metals, seven of them Cr's, were then 0.77 eV off, or 0.43 without Cr on BN, which was 2.2 eV too low. Three more were stopped unfinished.", "properties": {"electron barrier": {"bar": "missed, with an error in a change of substrate of 0.63 eV, against a bar of 0.40 and 1.31 for predicting no change", "least_change_taken_as_resolved": "0.65 eV"}, "hole barrier": {"bar": "missed, with an error in a change of substrate of 0.80 eV, against a bar of 0.40 and 1.71 for predicting no change", "least_change_taken_as_resolved": "0.8 eV"}}, "failed": {"a barrier's change between two metals on one substrate": "an error of 0.44 eV, against a bar of 0.40 and 0.38 for predicting no change", "work of separation": "an error in a change of 1.04 J/m², against a bar of 0.45 and 0.54 for predicting no change"}}, "known_limit": "Against measurements of liquid metals on crystals with a gap, this method's works of separation did worse than predicting no change. They are those of ideal, clean faces, and can be many times the measured ones, above all on diamond, SiC and nitrides.", "warnings": ["Nothing tests how far the two crystals would react in time, or whether this interface could be grown. Other faces, endings or oxygen contents can give very different values."], "caution": "Some of these results are doubtful; see the notes after them.", "substrate": {"formula": "AlPO4", "space_group": "P3_121", "lattice_lengths_A": [4.892, 4.892, 10.883], "face": "(10-10)", "cells_in_the_ending": 1, "outer_planes_before_relaxing": "O, PO at 1.2 Å, AlO at 1.8 Å, O₂ at 2.4 Å", "on_the_relaxed_bare_face": "each element's outermost atom lies at a depth of 0.0 Å for O, 0.9 Å for P and 1.4 Å for Al", "hse06_gap_eV": 7.84, "r2scan_rvv10_gap_without_spin_orbit_coupling_eV": 6.56, "spin_orbit_coupling_included": false, "bare_ionisation_energy_eV": 10.09, "bare_electron_affinity_eV": 2.25}, "film": {"formula": "W5Si3", "space_group": "I4/mcm", "lattice_lengths_A": [9.595, 9.595, 4.925], "face": "(101)", "cells_in_the_ending": 1, "outer_planes_before_relaxing": "W, WSi at 0.5 Å, W₂Si at 0.8 Å, Si at 1.1 Å", "on_the_relaxed_bare_face": "each element's outermost atom lies at a depth of 0.0 Å for W and 0.1 Å for Si", "note": "The lattice lengths are the unstrained crystal's, and the bare levels the strained film's.", "bare_work_function_eV": 4.72}, "fit": "2 cells of W₅Si₃(101) on 2 of AlPO₄(10-10), with [010] along [1-210], in 106.5 Å² and 276 atoms; the film is strained by +2.0% and +0.9% in the plane and −0.9% along its normal", "values": {"electron_barrier_eV": 1.3, "hole_barrier_eV": 6.55, "work_of_separation_J_per_m2": 0.63, "shortest_distance_across_A": 1.88, "interface_dipole_eV": 1.18}, "standard_errors": {"electron_barrier_eV": 0.21, "hole_barrier_eV": 0.21, "work_of_separation_J_per_m2": 0.08, "shortest_distance_across_A": 0.04, "interface_dipole_eV": 0.07}, "definitions": {"electron_barrier_eV": "The substrate's conduction edge less the Fermi level.", "hole_barrier_eV": "The Fermi level less the substrate's valence edge.", "work_of_separation_J_per_m2": "The energy to part the interface into two relaxed slabs, with the film still strained.", "shortest_distance_across_A": "The shortest distance between an atom of the substrate and one of the film.", "interface_dipole_eV": "How far joining raises the film's levels against the substrate's, from where a common vacuum level puts them.", "standard_errors": "Rough allowances for tied endings or joined cells, a field in a slab, charge in r²SCAN's bands or a semimetal's gap on the k-mesh. They aren't statistical, and leave out the method's own error."}, "search": ["the learned potential PET-MAD, with D3's dispersion, relaxed 96 placings of 3 pairs of endings, and has a work of separation of 1.06 J/m² for this one, against its own bare slabs", "AlPO₄ ends, before relaxing and in one cell of its face, in O, PO at 1.2 Å, AlO at 1.8 Å, O₂ at 2.4 Å", "W₅Si₃ ends, before relaxing and in one cell of its face, in W, WSi at 0.5 Å, W₂Si at 0.8 Å, Si at 1.1 Å"], "other_endings": ["with W₅Si₃ ending in W, W at 0.7 Å, WSi at 1.2 Å, W₂Si at 1.5 Å, the search's own cells rank 0.04 J/m² behind in the same DFT, and that pair was taken no further", "with W₅Si₃ ending in WSi, W₂Si at 0.4 Å, Si at 0.7 Å, W at 1.1 Å, the search's own cells rank 0.30 J/m² behind in the same DFT, and that pair was taken no further", "another pair of endings ties with the first, in this ranking or in the potential's alone, so its values could have come first"], "bonding": "shortest distance across 1.88 Å (Si–O, the film's atom first); contacts within 1.17 times their covalent radii and 0.7 Å of both atoms' shortest: Si–O 0.9 per nm² at 1.88 Å, W–O 3.8 per nm² at 2.07–2.45 Å, Si–Al 0.9 per nm² at 2.67 Å, W–Al 1.9 per nm² at 2.72–2.73 Å", "structure": {"cell_A": [[9.784, 0.0, 0.0], [0.0, 10.883, 0.0], [0.0, 0.0, 50.4]], "symbols": "O O P Al O O O O Al P O O O O O O P Al Al P O O O O O O Al P O O O O O O P Al Al P O O O O O O Al P O O O O O O P Al Al P O O O O O O Al P O O O O O O P Al Al P O O O O O O Al P O O O O Al P O O O O P Al O O O O Al P O O O O O O P Al Al P O O O O O O Al P O O O O O O P Al Al P O O O O O O Al P O O O O O O P Al Al P O O O O O O Al P O O O O O O P Al Al P O O O O O O Al P O O O O Al P O O W Si W W Si W Si W W Si W W Si W Si W W Si W W Si W Si W W Si W W Si W Si W W Si W W Si W Si W W Si W W Si W Si W W Si W W Si W Si W W Si W W Si W Si W W Si W W Si W Si W W Si W W Si W Si W W Si W W Si W Si W W Si W W Si W Si W", "substrate_atoms": 180, "positions_from_the_learned_potential_A": [[4.5, 2.46, 6.98], [2.45, 1.32, 8.02], [3.93, 1.81, 8.15], [1.43, 0.25, 8.82], [4.66, 0.5, 8.65], [3.94, 2.71, 9.45], [3.71, 8.45, 9.36], [1.91, 10.12, 10.08], [3.44, 2.73, 11.04], [2.85, 8.9, 10.44], [1.88, 7.85, 11.03], [1.77, 2.13, 11.22], [3.64, 9.49, 11.68], [3.63, 4.21, 11.87], [4.44, 1.39, 12.17], [4.46, 6.53, 12.27], [1.08, 1.71, 12.52], [1.15, 7.26, 12.45], [3.46, 10.72, 12.82], [3.58, 5.42, 12.82], [1.81, 0.49, 13.07], [2.15, 5.9, 13.01], [1.1, 2.86, 13.5], [1.08, 8.54, 13.66], [4.1, 4.93, 14.17], [4.2, 10.21, 14.31], [0.19, 3.63, 14.79], [0.19, 9.07, 14.79], [4.2, 7.92, 15.27], [4.1, 2.33, 15.41], [1.08, 9.58, 15.92], [1.15, 4.3, 16.07], [2.15, 1.3, 16.53], [1.99, 6.59, 16.55], [3.57, 1.81, 16.74], [3.57, 7.26, 16.75], [1.13, 0.0, 17.07], [1.13, 5.44, 17.08], [4.43, 0.67, 17.27], [4.6, 5.95, 17.29], [3.6, 2.96, 17.75], [3.53, 8.56, 17.9], [1.66, 4.93, 18.41], [1.75, 10.21, 18.55], [2.63, 3.63, 19.03], [2.64, 9.07, 19.03], [1.75, 7.92, 19.51], [1.66, 2.33, 19.65], [3.53, 9.58, 20.15], [3.6, 4.3, 20.3], [4.6, 1.3, 20.77], [4.43, 6.59, 20.78], [1.13, 1.81, 20.98], [1.13, 7.26, 20.98], [3.57, 0.0, 21.31], [3.57, 5.44, 21.31], [1.99, 0.67, 21.51], [2.15, 5.95, 21.52], [1.15, 2.96, 21.99], [1.08, 8.56, 22.14], [4.1, 4.93, 22.65], [4.2, 10.21, 22.78], [0.19, 3.63, 23.26], [0.19, 9.07, 23.26], [4.2, 7.92, 23.75], [4.1, 2.33, 23.88], [1.08, 9.57, 24.42], [1.16, 4.35, 24.51], [2.15, 1.37, 25.02], [1.78, 6.77, 24.81], [3.59, 1.82, 25.22], [3.38, 7.45, 25.23], [1.18, 0.01, 25.57], [1.09, 5.56, 25.41], [4.47, 0.69, 25.76], [4.43, 5.83, 25.86], [3.65, 3.0, 26.21], [3.27, 8.36, 26.65], [1.77, 5.21, 26.73], [1.92, 10.41, 27.02], [3.39, 4.55, 26.86], [2.87, 9.43, 27.77], [1.92, 8.72, 28.78], [4.06, 10.03, 28.39], [3.66, 4.51, 28.55], [4.9, 6.64, 28.81], [0.32, 8.71, 29.53], [3.98, 5.64, 29.52], [2.71, 6.34, 30.0], [4.78, 5.02, 30.7], [9.39, 2.46, 6.98], [7.34, 1.32, 8.02], [8.82, 1.81, 8.15], [6.32, 0.25, 8.82], [9.56, 0.5, 8.65], [8.83, 2.71, 9.45], [8.6, 8.45, 9.36], [6.8, 10.12, 10.08], [8.33, 2.73, 11.04], [7.74, 8.9, 10.44], [6.77, 7.85, 11.03], [6.67, 2.13, 11.22], [8.53, 9.49, 11.68], [8.52, 4.21, 11.87], [9.33, 1.39, 12.17], [9.36, 6.53, 12.27], [5.98, 1.71, 12.52], [6.04, 7.26, 12.45], [8.35, 10.72, 12.82], [8.47, 5.42, 12.82], [6.71, 0.49, 13.07], [7.04, 5.9, 13.01], [6.0, 2.86, 13.5], [5.97, 8.54, 13.66], [8.99, 4.93, 14.17], [9.09, 10.21, 14.31], [5.08, 3.63, 14.79], [5.08, 9.07, 14.79], [9.09, 7.92, 15.27], [8.99, 2.33, 15.41], [5.98, 9.58, 15.92], [6.05, 4.3, 16.07], [7.04, 1.3, 16.53], [6.88, 6.59, 16.55], [8.47, 1.81, 16.74], [8.47, 7.26, 16.75], [6.02, 0.0, 17.07], [6.02, 5.44, 17.08], [9.33, 0.67, 17.27], [9.49, 5.95, 17.29], [8.49, 2.96, 17.75], [8.42, 8.56, 17.9], [6.55, 4.93, 18.41], [6.64, 10.21, 18.55], [7.53, 3.63, 19.03], [7.53, 9.07, 19.03], [6.64, 7.92, 19.51], [6.55, 2.33, 19.65], [8.42, 9.58, 20.15], [8.49, 4.3, 20.3], [9.49, 1.3, 20.77], [9.33, 6.59, 20.78], [6.02, 1.81, 20.98], [6.02, 7.26, 20.98], [8.47, 0.0, 21.31], [8.47, 5.44, 21.31], [6.88, 0.67, 21.51], [7.04, 5.95, 21.52], [6.05, 2.96, 21.99], [5.98, 8.56, 22.14], [8.99, 4.93, 22.65], [9.09, 10.21, 22.78], [5.08, 3.63, 23.26], [5.08, 9.07, 23.26], [9.09, 7.92, 23.75], [8.99, 2.33, 23.88], [5.95, 9.57, 24.45], [6.01, 4.35, 24.56], [7.04, 1.34, 25.03], [6.64, 6.75, 24.92], [8.48, 1.8, 25.21], [8.29, 7.36, 25.15], [6.07, 10.88, 25.62], [5.96, 5.52, 25.51], [9.34, 0.66, 25.73], [9.31, 5.83, 25.72], [8.54, 2.97, 26.21], [8.4, 8.43, 26.46], [6.72, 5.13, 26.79], [6.99, 10.4, 27.03], [8.38, 4.54, 26.82], [7.82, 9.27, 27.64], [6.89, 8.39, 28.46], [9.0, 9.73, 28.49], [9.15, 4.65, 28.34], [9.6, 7.05, 28.95], [6.34, 7.28, 29.64], [8.98, 5.75, 29.4], [7.48, 5.91, 29.65], [9.72, 5.23, 30.67], [3.18, 5.14, 43.42], [3.76, 9.82, 43.23], [6.06, 3.85, 42.93], [5.64, 0.69, 43.11], [5.45, 6.35, 43.24], [6.15, 8.81, 42.68], [8.67, 8.14, 42.93], [3.25, 7.51, 42.25], [7.57, 6.18, 41.7], [2.15, 5.4, 41.08], [4.63, 4.89, 41.0], [5.36, 1.94, 40.96], [5.38, 7.34, 40.84], [4.64, 9.89, 40.7], [7.03, 3.98, 40.5], [7.56, 8.58, 40.1], [3.17, 7.31, 39.47], [8.62, 6.48, 39.11], [6.12, 6.0, 38.83], [5.36, 3.06, 38.73], [5.38, 8.5, 38.69], [6.11, 0.13, 38.6], [3.73, 5.09, 38.36], [3.19, 9.73, 37.95], [7.56, 8.43, 37.3], [2.13, 7.64, 36.89], [4.64, 7.15, 36.66], [5.37, 4.21, 36.54], [5.37, 9.66, 36.55], [9.51, 6.71, 36.45], [7.02, 6.22, 36.17], [2.68, 5.4, 35.8], [3.18, 9.57, 35.13], [8.63, 8.76, 34.74], [6.11, 8.27, 34.54], [5.36, 5.36, 34.34], [5.36, 10.8, 34.38], [1.23, 7.83, 34.34], [3.7, 7.33, 34.12], [8.08, 6.53, 33.64], [2.59, 5.25, 33.1], [7.02, 4.42, 32.62], [4.65, 9.26, 32.53], [5.21, 6.65, 32.15], [5.31, 0.95, 32.01], [4.64, 3.46, 32.29], [7.13, 8.34, 31.98], [2.62, 7.5, 31.67], [8.07, 10.58, 43.42], [8.65, 4.38, 43.23], [1.17, 9.3, 42.93], [0.74, 6.13, 43.11], [0.56, 0.91, 43.24], [1.26, 3.36, 42.68], [3.77, 2.7, 42.93], [8.14, 2.07, 42.25], [2.68, 0.74, 41.7], [7.04, 10.84, 41.08], [9.53, 10.33, 41.0], [0.47, 7.38, 40.96], [0.49, 1.9, 40.84], [9.53, 4.45, 40.7], [2.14, 9.42, 40.5], [2.67, 3.14, 40.1], [8.07, 1.87, 39.47], [3.73, 1.04, 39.11], [1.23, 0.56, 38.83], [0.47, 8.5, 38.73], [0.48, 3.06, 38.69], [1.22, 5.57, 38.6], [8.62, 10.53, 38.36], [8.08, 4.29, 37.95], [2.67, 2.99, 37.3], [7.02, 2.19, 36.89], [9.53, 1.69, 36.66], [0.49, 9.66, 36.54], [0.48, 4.21, 36.56], [4.62, 1.27, 36.42], [2.14, 0.79, 36.15], [7.57, 10.85, 35.78], [8.08, 4.11, 35.15], [3.72, 3.29, 34.74], [1.21, 2.83, 34.53], [0.52, 10.78, 34.3], [0.46, 5.36, 34.42], [6.1, 2.36, 34.29], [8.61, 1.85, 34.15], [3.19, 1.1, 33.53], [7.52, 10.64, 32.99], [2.14, 9.94, 32.38], [9.5, 3.87, 32.51], [0.3, 1.08, 32.11], [0.38, 6.38, 32.1], [9.63, 8.86, 32.26], [2.11, 2.91, 32.02], [7.61, 2.07, 31.79]], "relaxed_positions_A": [[4.5, 2.46, 6.98], [2.45, 1.32, 8.02], [3.93, 1.81, 8.15], [1.43, 0.25, 8.82], [4.66, 0.5, 8.65], [3.94, 2.71, 9.45], [3.71, 8.45, 9.36], [1.91, 10.12, 10.08], [3.44, 2.73, 11.04], [2.85, 8.9, 10.44], [1.88, 7.85, 11.03], [1.77, 2.13, 11.22], [3.64, 9.49, 11.68], [3.63, 4.21, 11.87], [4.44, 1.39, 12.17], [4.46, 6.53, 12.27], [1.08, 1.71, 12.52], [1.15, 7.26, 12.45], [3.46, 10.72, 12.82], [3.58, 5.42, 12.82], [1.81, 0.49, 13.07], [2.15, 5.9, 13.01], [1.1, 2.86, 13.5], [1.08, 8.54, 13.66], [4.1, 4.93, 14.17], [4.2, 10.21, 14.31], [0.19, 3.63, 14.79], [0.19, 9.07, 14.79], [4.2, 7.92, 15.27], [4.1, 2.33, 15.41], [1.08, 9.58, 15.92], [1.15, 4.3, 16.07], [2.15, 1.3, 16.53], [1.99, 6.59, 16.55], [3.57, 1.81, 16.74], [3.57, 7.26, 16.75], [1.13, 0.0, 17.07], [1.13, 5.44, 17.08], [4.43, 0.67, 17.27], [4.6, 5.95, 17.29], [3.6, 2.96, 17.75], [3.53, 8.56, 17.9], [1.66, 4.93, 18.41], [1.75, 10.21, 18.55], [2.63, 3.63, 19.03], [2.64, 9.07, 19.03], [1.75, 7.92, 19.51], [1.66, 2.33, 19.65], [3.53, 9.58, 20.15], [3.6, 4.3, 20.3], [4.6, 1.3, 20.77], [4.43, 6.59, 20.78], [1.13, 1.81, 20.98], [1.13, 7.26, 20.98], [3.57, 0.0, 21.31], [3.57, 5.44, 21.31], [1.99, 0.67, 21.51], [2.15, 5.95, 21.52], [1.15, 2.96, 21.99], [1.08, 8.56, 22.14], [4.1, 4.93, 22.65], [4.2, 10.21, 22.78], [0.19, 3.63, 23.26], [0.19, 9.07, 23.26], [4.2, 7.92, 23.75], [4.1, 2.33, 23.88], [1.09, 9.58, 24.39], [1.17, 4.28, 24.52], [2.17, 1.36, 25.01], [1.82, 6.68, 24.67], [3.6, 1.83, 25.24], [3.4, 7.35, 25.2], [1.2, 0.0, 25.58], [1.14, 5.52, 25.38], [4.49, 0.73, 25.76], [4.49, 5.81, 25.81], [3.65, 3.03, 26.2], [3.05, 8.13, 26.64], [1.86, 5.23, 26.68], [2.02, 10.36, 26.95], [3.46, 4.56, 26.92], [2.97, 9.35, 27.67], [2.15, 8.9, 28.88], [4.33, 9.87, 27.92], [3.84, 4.55, 28.56], [5.12, 6.65, 28.77], [0.48, 8.77, 29.56], [4.19, 5.7, 29.53], [2.9, 6.38, 29.98], [5.01, 5.05, 30.67], [9.39, 2.46, 6.98], [7.34, 1.32, 8.02], [8.82, 1.81, 8.15], [6.32, 0.25, 8.82], [9.56, 0.5, 8.65], [8.83, 2.71, 9.45], [8.6, 8.45, 9.36], [6.8, 10.12, 10.08], [8.33, 2.73, 11.04], [7.74, 8.9, 10.44], [6.77, 7.85, 11.03], [6.67, 2.13, 11.22], [8.53, 9.49, 11.68], [8.52, 4.21, 11.87], [9.33, 1.39, 12.17], [9.36, 6.53, 12.27], [5.98, 1.71, 12.52], [6.04, 7.26, 12.45], [8.35, 10.72, 12.82], [8.47, 5.42, 12.82], [6.71, 0.49, 13.07], [7.04, 5.9, 13.01], [6.0, 2.86, 13.5], [5.97, 8.54, 13.66], [8.99, 4.93, 14.17], [9.09, 10.21, 14.31], [5.08, 3.63, 14.79], [5.08, 9.07, 14.79], [9.09, 7.92, 15.27], [8.99, 2.33, 15.41], [5.98, 9.58, 15.92], [6.05, 4.3, 16.07], [7.04, 1.3, 16.53], [6.88, 6.59, 16.55], [8.47, 1.81, 16.74], [8.47, 7.26, 16.75], [6.02, 0.0, 17.07], [6.02, 5.44, 17.08], [9.33, 0.67, 17.27], [9.49, 5.95, 17.29], [8.49, 2.96, 17.75], [8.42, 8.56, 17.9], [6.55, 4.93, 18.41], [6.64, 10.21, 18.55], [7.53, 3.63, 19.03], [7.53, 9.07, 19.03], [6.64, 7.92, 19.51], [6.55, 2.33, 19.65], [8.42, 9.58, 20.15], [8.49, 4.3, 20.3], [9.49, 1.3, 20.77], [9.33, 6.59, 20.78], [6.02, 1.81, 20.98], [6.02, 7.26, 20.98], [8.47, 0.0, 21.31], [8.47, 5.44, 21.31], [6.88, 0.67, 21.51], [7.04, 5.95, 21.52], [6.05, 2.96, 21.99], [5.98, 8.56, 22.14], [8.99, 4.93, 22.65], [9.09, 10.21, 22.78], [5.08, 3.63, 23.26], [5.08, 9.07, 23.26], [9.09, 7.92, 23.75], [8.99, 2.33, 23.88], [5.93, 9.58, 24.44], [6.06, 4.35, 24.51], [7.05, 1.29, 25.03], [6.71, 6.73, 24.9], [8.48, 1.79, 25.22], [8.36, 7.34, 25.19], [6.07, 10.84, 25.72], [6.03, 5.5, 25.49], [9.39, 0.68, 25.73], [9.37, 5.81, 25.69], [8.53, 2.96, 26.22], [8.45, 8.43, 26.46], [6.78, 5.09, 26.76], [7.12, 10.42, 27.04], [8.45, 4.52, 26.9], [7.95, 9.29, 27.66], [7.05, 8.45, 28.53], [9.18, 9.77, 28.41], [9.38, 4.69, 28.3], [9.84, 7.11, 28.83], [6.53, 7.28, 29.7], [9.23, 5.83, 29.36], [7.72, 5.97, 29.55], [9.95, 5.34, 30.62], [3.42, 5.18, 43.49], [4.0, 9.85, 43.3], [6.3, 3.89, 43.01], [5.88, 0.72, 43.19], [5.69, 6.39, 43.31], [6.39, 8.84, 42.75], [8.9, 8.17, 43.01], [3.49, 7.55, 42.33], [7.81, 6.21, 41.78], [2.39, 5.44, 41.15], [4.87, 4.92, 41.07], [5.6, 1.97, 41.03], [5.62, 7.38, 40.92], [4.88, 9.92, 40.77], [7.27, 4.01, 40.57], [7.8, 8.61, 40.17], [3.41, 7.34, 39.54], [8.86, 6.51, 39.18], [6.36, 6.03, 38.9], [5.6, 3.09, 38.8], [5.62, 8.53, 38.76], [6.35, 0.16, 38.68], [3.97, 5.12, 38.43], [3.43, 9.76, 38.02], [7.8, 8.47, 37.38], [2.37, 7.67, 36.97], [4.88, 7.16, 36.73], [5.61, 4.25, 36.58], [5.61, 9.69, 36.62], [9.74, 6.75, 36.54], [7.26, 6.24, 36.25], [2.92, 5.43, 35.89], [3.42, 9.58, 35.2], [8.91, 8.81, 34.76], [6.4, 8.3, 34.6], [5.63, 5.38, 34.35], [5.63, 10.87, 34.47], [1.5, 7.85, 34.39], [3.99, 7.34, 34.19], [8.34, 6.55, 33.72], [2.8, 5.3, 33.13], [7.31, 4.46, 32.65], [4.96, 9.38, 32.63], [5.39, 6.7, 32.11], [5.57, 1.02, 32.04], [4.88, 3.58, 32.36], [7.35, 8.33, 32.02], [2.91, 7.49, 31.72], [8.31, 10.62, 43.49], [8.89, 4.41, 43.3], [1.41, 9.33, 43.01], [0.98, 6.16, 43.19], [0.8, 0.94, 43.31], [1.5, 3.4, 42.75], [4.01, 2.73, 43.01], [8.38, 2.11, 42.33], [2.92, 0.77, 41.78], [7.28, 10.88, 41.15], [9.77, 10.36, 41.07], [0.71, 7.41, 41.03], [0.73, 1.93, 40.92], [9.77, 4.48, 40.77], [2.38, 9.45, 40.57], [2.91, 3.17, 40.17], [8.3, 1.9, 39.54], [3.97, 1.07, 39.18], [1.47, 0.59, 38.9], [0.71, 8.53, 38.8], [0.72, 3.09, 38.76], [1.46, 5.61, 38.68], [8.86, 10.56, 38.43], [8.32, 4.32, 38.02], [2.91, 3.03, 37.38], [7.26, 2.23, 36.97], [9.78, 1.71, 36.73], [0.73, 9.7, 36.6], [0.71, 4.24, 36.62], [4.85, 1.3, 36.52], [2.38, 0.81, 36.21], [7.82, 10.88, 35.85], [8.31, 4.12, 35.21], [3.99, 3.34, 34.8], [1.49, 2.84, 34.6], [0.76, 10.83, 34.33], [0.7, 5.42, 34.49], [6.44, 2.4, 34.32], [8.92, 1.91, 34.16], [3.48, 1.14, 33.62], [7.76, 10.66, 33.03], [2.41, 9.9, 32.54], [9.81, 3.92, 32.62], [0.5, 1.03, 32.1], [0.6, 6.42, 32.1], [9.85, 8.93, 32.24], [2.34, 2.91, 32.05], [7.84, 2.11, 31.89]], "largest_force_eV_per_A": 0.243}, "notes_on_the_results": {"warnings": ["Alone, the slab of AlPO₄ has states deep in its gap, as a face that isn't fully reconstructed does. Its bare levels, the dipole and the work may therefore be far from a real surface's, and so may the line-up where the crystals hardly bond.", "The joined cell has rearranged, moving an atom of Al in AlPO₄ by 1.7 Å, and another search could end elsewhere.", "The crystals have begun to react or mix, and the values include that. These atoms have lost at least half of their shortest bonds to their own crystal, and are bonded to the other: 1 O of AlPO₄ (from Al to W).", "Alone, the slab of AlPO₄ has rearranged, moving an atom of O by 1.8 Å. Its bare levels are that slab's, and the work is measured against it.", "The method joins the film to the table's slab again only where under 0.5 J/m² of work is left, so this joined cell is the search's own, and may not be the lowest. A lower one would have a higher work, and could have another line-up and dipole.", "The comparison with measurements had each search's own bare slabs and joined cell, so it doesn't test a work that is found this way."]}, "run_times": ["structure search with the learned potential PET-MAD and D3 (276 atoms): 2,525 s on 16 vCPUs (AMD EPYC).", "r²SCAN+rVV10 potentials and edges of a bulk crystal in our DFT code (18 atoms): 5 s on 16 vCPUs (AMD EPYC).", "HSE06 band edges of a bulk crystal in our DFT code (18 atoms): 13 s on 16 vCPUs (AMD EPYC).", "r²SCAN+rVV10 relaxation of a slab in our DFT code, 8 runs (96 to 276 atoms): 148 to 3,085 s each on 16 vCPUs (AMD EPYC, Intel Xeon).", "r²SCAN+rVV10 single point of a slab in our DFT code, 3 runs (276 atoms): 373 to 756 s each on 60 vCPUs (AMD EPYC, Intel Xeon).", "r²SCAN+rVV10 single point of a slab in our DFT code, 4 runs (96 to 180 atoms): 121 to 317 s each on 16 vCPUs (AMD EPYC, Intel Xeon).", "r²SCAN+rVV10 single point of the table's slab in our DFT code (180 atoms): 294 s on 16 vCPUs (Intel Xeon).", "HSE06 band edges of AlPO₄, at listed points and over the zone, in our DFT code (18 atoms): 22 s on 16 vCPUs (AMD EPYC)."]}